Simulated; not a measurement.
{"material": "Fd-3m Bi₂Sn₂O₇(110) on Pm-3m LaAlO₃(110)", "family": "junctions of semiconductors and insulators", "design": {"substrate": "LaAlO3 Pm-3m", "film": "Bi2Sn2O7", "fit": 1}, "method": "One abrupt interface between two stoichiometric slabs in vacuum, at 0 K, with the film strained to the substrate. Indices are on the axes of each space group's standard setting. Each crystal was relaxed beforehand in r²SCAN+rVV10 in VASP. The learned potential PET-MAD ranked its faces and endings, and with D3 chose the arrangement, and but for magnetic metals and some other magnets set the film's thinning and inner displacements and each slab's far face, which DFT holds as they are. r²SCAN+rVV10 in our DFT code (PAW, 480 eV, dipole correction) relaxed up to 6 Å on each side of the interface, and the same atoms of each slab alone, for up to three pairs of endings. The values are those of the pair with the highest work of separation less the cost of its two cuts, which is the potential's less what the bare slabs gain in DFT. Band edges are those of the unstrained bulk crystals in HSE06, plus any spin–orbit shift from r²SCAN in VASP, lined up by the atoms' potentials in each slab's middle, and followed to the interface along any field there.", "check_against_measurements": {"summary": "The valence offsets were compared with published measurements on 103 pairs, whatever face was measured, and the conduction offsets on 40, many of them derived from measured gaps. They were 0.91 and 0.93 eV off (root mean square). Half of the valence offsets were within 0.38 eV, but 19 missed by over 1 eV, and the worst by 3.9 eV. Sorted afterwards, those with a face that is said to be made neutral by a partly filled plane, or with a warning of a field, did no better than predicting no change, and those with a gap of over 6 eV were about 1.2 eV off. The work and the dipole are unchecked. About a fifth of the library was added after this comparison: most of its magnets, ordered alloys and semimetals, every crystal of over 24 atoms, and those with Pr, Nd or a noble gas.", "properties": {"valence offset": {"bar": "missed, with a mean error in a change of 0.92 eV, against a bar of 0.35 and 1.76 for predicting no change", "least_change_taken_as_resolved": "0.95 eV"}, "conduction offset": {"bar": "missed, with a mean error in a change of 0.70 eV, against a bar of 0.35 and 1.42 for predicting no change", "least_change_taken_as_resolved": "0.95 eV"}}}, "warnings": ["Nothing tests how far the two crystals would react in time, or whether this interface could be grown. Other faces, endings or oxygen contents can give very different values."], "caution": "Some of these results are doubtful; see the notes after them.", "substrate": {"formula": "LaAlO3", "space_group": "Pm-3m", "lattice_lengths_A": [3.775, 3.775, 3.775], "face": "(110)", "cells_in_the_ending": 1, "outer_planes_before_relaxing": "O, LaAlO at 1.3 Å, O₂ at 2.7 Å (the cut goes through a plane of O₂, and leaves it partly filled, with O)", "on_the_relaxed_bare_face": "each element's outermost atom lies at a depth of 0.0 Å for O, 0.9 Å for La and 1.1 Å for Al", "r2scan_rvv10_gap_without_spin_orbit_coupling_eV": 4.0, "spin_orbit_coupling_included": true, "bare_ionisation_energy_eV": 7.39}, "film": {"formula": "Bi2Sn2O7", "space_group": "Fd-3m", "lattice_lengths_A": [10.61, 10.61, 10.61], "face": "(110)", "cells_in_the_ending": 1, "outer_planes_before_relaxing": "O₂, BiSn at 0.3 Å, O₂ at 0.7 Å, Bi₂Sn₂O₆ at 2.2 Å (the cut goes through a plane of O₄, and leaves it partly filled, with O₂)", "on_the_relaxed_bare_face": "each element's outermost atom lies at a depth of 0.0 Å for O, 0.4 Å for Bi and 0.6 Å for Sn", "note": "The lattice lengths are the unstrained crystal's, and the bare levels the strained film's.", "r2scan_rvv10_gap_without_spin_orbit_coupling_eV": 3.09, "spin_orbit_coupling_included": true, "bare_ionisation_energy_eV": 7.18}, "fit": "1 cell of Bi₂Sn₂O₇(110) on 4 of LaAlO₃(110), with [1-10] along [001], in 80.6 Å² and 250 atoms; the film is strained by +0.6% and +0.6% in the plane and −0.1% along its normal", "values": {"valence_offset_eV": -0.67, "work_of_separation_J_per_m2": 1.25, "shortest_distance_across_A": 1.87, "interface_dipole_eV": -0.89, "alignment": "staggered (type II), with the lower conduction edge in Bi₂Sn₂O₇ and the higher valence edge in LaAlO₃"}, "standard_errors": {}, "definitions": {"valence_offset_eV": "The film's valence edge less the substrate's.", "work_of_separation_J_per_m2": "The energy to part the interface into two relaxed slabs, with the film still strained.", "shortest_distance_across_A": "The shortest distance between an atom of the substrate and one of the film.", "interface_dipole_eV": "How far joining raises the film's levels against the substrate's, from where a common vacuum level puts them."}, "search": ["the learned potential PET-MAD, with D3's dispersion, relaxed 32 placings, and has a work of separation of 1.17 J/m² for this one", "LaAlO₃ ends, before relaxing and in one cell of its face, in O, LaAlO at 1.3 Å, O₂ at 2.7 Å (the cut goes through a plane of O₂, and leaves it partly filled, with O)", "Bi₂Sn₂O₇ ends, before relaxing and in one cell of its face, in O₂, BiSn at 0.3 Å, O₂ at 0.7 Å, Bi₂Sn₂O₆ at 2.2 Å (the cut goes through a plane of O₄, and leaves it partly filled, with O₂)"], "bonding": "shortest distance across 1.87 Å (O–Al, the film's atom first); contacts within 1.17 times their covalent radii and 0.7 Å of both atoms' shortest: O–Al 2.5 per nm² at 1.87–1.92 Å, Sn–O 1.2 per nm² at 2.05 Å, Bi–O 2.5 per nm² at 2.06–2.09 Å, O–La 3.7 per nm² at 2.51–2.62 Å", "structure": {"cell_A": [[7.55, 0.0, 0.0], [0.0, 10.677, 0.0], [0.0, 0.0, 51.84]], "symbols": "O La Al O O O La Al O O O La Al O O O La Al O O O La Al O O O La Al O O O La Al O O O La Al O O O La Al O O O La Al O O O La Al O O O La Al O O O La Al O O O La Al O O O La Al O O O La Al O O O La Al O O O La Al O O O La Al O O O La Al O O O La Al O O O La Al O O O La Al O O O La Al O O O La Al O O O La Al O O O La Al O O O La Al O O O O Bi Sn O O Bi Bi Sn Sn O O O O O O O O O O Bi Bi Sn Sn O O O O Bi Bi Sn Sn O O O O O O O O O O Bi Bi Sn Sn O O O O Bi Bi Sn Sn O O O O O O O O O O Bi Bi Sn Sn O O O O Bi Bi Sn Sn O O O O O O O O O O Bi Bi Sn Sn O O O O Bi Bi Sn Sn O O O O O O O O Bi Sn O O", "substrate_atoms": 140, "positions_from_the_learned_potential_A": [[1.89, 4.32, 6.53], [0.0, 5.28, 7.49], [1.89, 2.82, 7.6], [0.0, 2.53, 7.43], [1.89, 1.28, 8.74], [1.89, 3.9, 9.06], [7.55, 2.65, 10.24], [1.89, 5.34, 10.21], [0.0, 5.36, 10.21], [1.89, 4.06, 11.62], [1.89, 1.38, 11.51], [0.0, 0.0, 12.89], [1.89, 2.67, 12.89], [0.0, 2.67, 12.89], [1.89, 1.33, 14.22], [1.89, 4.0, 14.22], [0.0, 2.67, 15.56], [1.89, 0.0, 15.56], [0.0, 0.0, 15.56], [1.89, 4.0, 16.89], [1.89, 1.33, 16.89], [0.0, 0.0, 18.23], [1.89, 2.67, 18.23], [0.0, 2.67, 18.23], [1.97, 1.38, 19.61], [1.93, 4.06, 19.49], [7.54, 2.7, 20.9], [1.88, 10.67, 20.9], [0.01, 0.15, 20.79], [1.86, 3.86, 22.05], [1.92, 1.24, 22.41], [0.06, 10.63, 23.48], [1.91, 2.8, 23.49], [0.03, 2.49, 23.7], [1.98, 4.15, 24.66], [1.89, 9.66, 6.53], [0.0, 10.61, 7.49], [1.89, 8.16, 7.6], [0.0, 7.87, 7.43], [1.89, 6.62, 8.74], [1.89, 9.23, 9.06], [7.55, 7.99, 10.24], [1.89, 0.0, 10.21], [0.0, 0.02, 10.21], [1.89, 9.4, 11.62], [1.89, 6.72, 11.51], [0.0, 5.34, 12.89], [1.89, 8.01, 12.89], [0.0, 8.01, 12.89], [1.89, 6.67, 14.22], [1.89, 9.34, 14.22], [0.0, 8.01, 15.56], [1.89, 5.34, 15.56], [0.0, 5.34, 15.56], [1.89, 9.34, 16.89], [1.89, 6.67, 16.89], [0.0, 5.34, 18.23], [1.89, 8.01, 18.23], [0.0, 8.01, 18.23], [1.93, 6.7, 19.58], [1.9, 9.4, 19.5], [7.53, 7.91, 20.87], [1.86, 5.33, 20.92], [7.54, 5.32, 20.73], [1.58, 9.24, 22.11], [1.73, 6.59, 22.32], [0.14, 5.38, 24.15], [1.89, 8.04, 23.49], [7.47, 7.91, 23.97], [2.12, 9.52, 24.66], [5.66, 4.32, 6.53], [3.78, 5.28, 7.49], [5.66, 2.82, 7.6], [3.78, 2.53, 7.43], [5.66, 1.28, 8.74], [5.66, 3.9, 9.06], [3.77, 2.65, 10.24], [5.66, 5.34, 10.21], [3.78, 5.36, 10.21], [5.66, 4.06, 11.62], [5.66, 1.38, 11.51], [3.77, 0.0, 12.89], [5.66, 2.67, 12.89], [3.77, 2.67, 12.89], [5.66, 1.33, 14.22], [5.66, 4.0, 14.22], [3.77, 2.67, 15.56], [5.66, 0.0, 15.56], [3.77, 0.0, 15.56], [5.66, 4.0, 16.89], [5.66, 1.33, 16.89], [3.77, 0.0, 18.23], [5.66, 2.67, 18.23], [3.77, 2.67, 18.23], [5.59, 1.36, 19.59], [5.62, 4.02, 19.54], [3.78, 2.69, 20.88], [5.69, 10.67, 20.89], [3.78, 10.6, 20.99], [5.71, 3.93, 22.17], [5.73, 1.26, 22.38], [3.84, 10.66, 23.59], [5.71, 2.79, 23.53], [3.82, 2.5, 23.61], [5.65, 4.04, 24.89], [5.66, 9.66, 6.53], [3.78, 10.61, 7.49], [5.66, 8.16, 7.6], [3.78, 7.87, 7.43], [5.66, 6.62, 8.74], [5.66, 9.23, 9.06], [3.77, 7.99, 10.24], [5.66, 0.0, 10.21], [3.78, 0.02, 10.21], [5.66, 9.4, 11.62], [5.66, 6.72, 11.51], [3.77, 5.34, 12.89], [5.66, 8.01, 12.89], [3.77, 8.01, 12.89], [5.66, 6.67, 14.22], [5.66, 9.34, 14.22], [3.77, 8.01, 15.56], [5.66, 5.34, 15.56], [3.77, 5.34, 15.56], [5.66, 9.34, 16.89], [5.66, 6.67, 16.89], [3.77, 5.34, 18.23], [5.66, 8.01, 18.23], [3.77, 8.01, 18.23], [5.62, 6.7, 19.58], [5.66, 9.4, 19.48], [3.77, 7.99, 20.81], [5.68, 5.34, 20.96], [3.77, 5.35, 20.98], [5.9, 9.25, 22.06], [5.76, 6.61, 22.34], [3.76, 5.39, 23.71], [5.56, 8.06, 23.47], [3.75, 8.19, 23.12], [5.78, 9.69, 24.53], [1.98, 6.51, 45.31], [4.99, 6.96, 45.24], [6.7, 8.26, 44.92], [3.31, 7.93, 44.77], [4.77, 9.42, 44.53], [1.84, 9.31, 44.56], [5.26, 4.88, 42.83], [1.52, 5.58, 43.49], [5.02, 10.56, 42.9], [1.44, 10.48, 42.98], [7.25, 7.04, 43.27], [3.27, 4.12, 42.84], [3.23, 0.78, 42.96], [6.99, 10.11, 43.38], [3.04, 7.08, 42.93], [6.58, 3.23, 43.06], [4.72, 9.19, 41.44], [5.51, 1.08, 41.37], [0.98, 1.29, 41.65], [1.63, 9.24, 41.39], [2.89, 2.7, 41.15], [6.99, 7.63, 40.97], [3.18, 7.84, 41.06], [6.95, 2.53, 41.19], [1.56, 6.61, 40.7], [0.95, 3.79, 40.71], [5.46, 3.93, 40.78], [4.75, 6.57, 40.73], [1.42, 10.32, 39.26], [5.2, 10.67, 39.43], [1.27, 5.21, 39.23], [5.06, 5.19, 39.22], [3.19, 1.15, 39.22], [6.97, 9.14, 39.22], [6.94, 6.05, 39.33], [3.16, 4.37, 39.3], [6.87, 1.68, 39.22], [3.08, 8.72, 39.22], [0.92, 3.9, 37.67], [1.7, 6.45, 37.66], [4.71, 6.54, 37.69], [5.44, 3.91, 37.64], [6.74, 8.01, 37.21], [3.14, 2.3, 37.22], [6.96, 2.52, 37.35], [3.17, 7.86, 37.35], [5.38, 1.25, 36.98], [4.72, 9.12, 36.92], [1.66, 9.23, 37.04], [0.99, 1.24, 36.98], [5.19, 4.98, 35.51], [1.43, 5.33, 35.68], [5.05, 10.55, 35.48], [1.28, 10.52, 35.47], [6.97, 6.49, 35.47], [3.2, 3.8, 35.47], [3.17, 0.71, 35.58], [6.94, 9.71, 35.55], [3.09, 7.02, 35.47], [6.85, 3.38, 35.48], [4.69, 9.24, 33.92], [5.48, 1.11, 33.91], [0.94, 1.21, 33.94], [1.67, 9.25, 33.89], [2.96, 2.67, 33.46], [6.92, 7.64, 33.47], [3.19, 7.86, 33.6], [6.94, 2.53, 33.6], [1.61, 6.59, 33.23], [0.94, 3.78, 33.18], [5.44, 3.89, 33.29], [4.77, 6.58, 33.23], [1.49, 10.28, 31.77], [5.2, 0.02, 31.98], [1.3, 5.22, 31.73], [5.02, 5.14, 31.74], [3.24, 0.96, 31.81], [6.95, 8.86, 31.49], [6.94, 6.04, 31.69], [3.14, 4.36, 31.85], [6.74, 1.78, 31.67], [3.08, 8.67, 31.7], [0.9, 3.99, 30.13], [1.72, 6.48, 30.14], [4.72, 6.68, 30.38], [5.35, 3.93, 30.17], [6.6, 7.61, 29.9], [3.18, 2.49, 29.59], [6.88, 2.66, 29.78], [3.16, 7.88, 29.76], [5.24, 1.42, 29.33], [4.85, 9.11, 29.43], [1.73, 9.36, 29.65], [0.86, 1.34, 29.46], [5.55, 4.65, 26.98], [1.46, 5.18, 28.16], [4.89, 10.61, 28.08], [1.17, 10.55, 28.13], [7.18, 5.95, 26.43], [3.09, 3.88, 28.0], [3.02, 0.79, 27.94], [6.8, 10.54, 27.42], [3.19, 7.02, 27.87], [7.04, 3.46, 27.87], [4.39, 9.43, 26.59], [1.27, 8.88, 27.05], [6.59, 8.29, 26.13], [2.95, 8.14, 26.18], [2.17, 6.84, 24.9], [4.95, 7.14, 25.08]], "relaxed_positions_A": [[1.89, 4.32, 6.53], [0.0, 5.28, 7.49], [1.89, 2.82, 7.6], [0.0, 2.53, 7.43], [1.89, 1.28, 8.74], [1.89, 3.9, 9.06], [7.55, 2.65, 10.24], [1.89, 5.34, 10.21], [0.0, 5.36, 10.21], [1.89, 4.06, 11.62], [1.89, 1.38, 11.51], [0.0, 0.0, 12.89], [1.89, 2.67, 12.89], [0.0, 2.67, 12.89], [1.89, 1.33, 14.22], [1.89, 4.0, 14.22], [0.0, 2.67, 15.56], [1.89, 0.0, 15.56], [0.0, 0.0, 15.56], [1.89, 4.0, 16.89], [1.89, 1.33, 16.89], [0.0, 0.0, 18.23], [1.89, 2.67, 18.23], [0.0, 2.67, 18.23], [1.91, 1.41, 19.65], [1.92, 4.07, 19.49], [7.54, 2.71, 20.91], [1.88, 10.67, 20.88], [0.01, 0.07, 20.87], [1.9, 3.82, 22.04], [1.88, 1.21, 22.45], [0.04, 10.6, 23.48], [1.89, 2.81, 23.52], [0.01, 2.5, 23.73], [1.96, 4.23, 24.62], [1.89, 9.66, 6.53], [0.0, 10.61, 7.49], [1.89, 8.16, 7.6], [0.0, 7.87, 7.43], [1.89, 6.62, 8.74], [1.89, 9.23, 9.06], [7.55, 7.99, 10.24], [1.89, 0.0, 10.21], [0.0, 0.02, 10.21], [1.89, 9.4, 11.62], [1.89, 6.72, 11.51], [0.0, 5.34, 12.89], [1.89, 8.01, 12.89], [0.0, 8.01, 12.89], [1.89, 6.67, 14.22], [1.89, 9.34, 14.22], [0.0, 8.01, 15.56], [1.89, 5.34, 15.56], [0.0, 5.34, 15.56], [1.89, 9.34, 16.89], [1.89, 6.67, 16.89], [0.0, 5.34, 18.23], [1.89, 8.01, 18.23], [0.0, 8.01, 18.23], [1.91, 6.73, 19.63], [1.9, 9.42, 19.49], [7.54, 7.92, 20.92], [1.87, 5.32, 20.93], [7.55, 5.31, 20.8], [1.79, 9.25, 22.09], [1.84, 6.53, 22.38], [0.07, 5.47, 24.2], [1.89, 8.04, 23.49], [7.55, 7.99, 23.58], [1.97, 9.6, 24.67], [5.66, 4.32, 6.53], [3.78, 5.28, 7.49], [5.66, 2.82, 7.6], [3.78, 2.53, 7.43], [5.66, 1.28, 8.74], [5.66, 3.9, 9.06], [3.77, 2.65, 10.24], [5.66, 5.34, 10.21], [3.78, 5.36, 10.21], [5.66, 4.06, 11.62], [5.66, 1.38, 11.51], [3.77, 0.0, 12.89], [5.66, 2.67, 12.89], [3.77, 2.67, 12.89], [5.66, 1.33, 14.22], [5.66, 4.0, 14.22], [3.77, 2.67, 15.56], [5.66, 0.0, 15.56], [3.77, 0.0, 15.56], [5.66, 4.0, 16.89], [5.66, 1.33, 16.89], [3.77, 0.0, 18.23], [5.66, 2.67, 18.23], [3.77, 2.67, 18.23], [5.64, 1.35, 19.59], [5.63, 3.99, 19.59], [3.78, 2.7, 20.88], [5.68, 10.68, 20.89], [3.78, 10.68, 20.96], [5.66, 4.0, 22.27], [5.7, 1.3, 22.38], [3.8, 10.63, 23.47], [5.68, 2.77, 23.55], [3.79, 2.45, 23.66], [5.6, 3.95, 24.97], [5.66, 9.66, 6.53], [3.78, 10.61, 7.49], [5.66, 8.16, 7.6], [3.78, 7.87, 7.43], [5.66, 6.62, 8.74], [5.66, 9.23, 9.06], [3.77, 7.99, 10.24], [5.66, 0.0, 10.21], [3.78, 0.02, 10.21], [5.66, 9.4, 11.62], [5.66, 6.72, 11.51], [3.77, 5.34, 12.89], [5.66, 8.01, 12.89], [3.77, 8.01, 12.89], [5.66, 6.67, 14.22], [5.66, 9.34, 14.22], [3.77, 8.01, 15.56], [5.66, 5.34, 15.56], [3.77, 5.34, 15.56], [5.66, 9.34, 16.89], [5.66, 6.67, 16.89], [3.77, 5.34, 18.23], [5.66, 8.01, 18.23], [3.77, 8.01, 18.23], [5.64, 6.67, 19.56], [5.66, 9.36, 19.55], [3.79, 7.97, 20.86], [5.68, 5.34, 20.95], [3.77, 5.35, 20.96], [5.75, 9.35, 22.19], [5.71, 6.68, 22.23], [3.74, 5.44, 23.67], [5.65, 8.02, 23.49], [3.77, 8.09, 23.31], [5.72, 9.58, 24.78], [1.09, 6.66, 45.58], [4.1, 7.11, 45.51], [5.81, 8.41, 45.2], [2.41, 8.09, 45.04], [3.88, 9.57, 44.8], [0.94, 9.46, 44.83], [4.36, 5.03, 43.1], [0.62, 5.73, 43.76], [4.12, 10.71, 43.17], [0.54, 10.63, 43.25], [6.36, 7.19, 43.54], [2.38, 4.28, 43.11], [2.33, 0.93, 43.23], [6.09, 10.26, 43.65], [2.14, 7.23, 43.21], [5.68, 3.38, 43.33], [3.82, 9.34, 41.72], [4.61, 1.24, 41.64], [0.09, 1.44, 41.92], [0.73, 9.39, 41.66], [1.99, 2.85, 41.43], [6.09, 7.79, 41.24], [2.29, 7.99, 41.34], [6.06, 2.68, 41.46], [0.67, 6.76, 40.97], [0.05, 3.94, 40.98], [4.57, 4.08, 41.06], [3.85, 6.72, 41.0], [0.52, 10.47, 39.54], [4.3, 10.82, 39.7], [0.38, 5.36, 39.5], [4.16, 5.34, 39.49], [2.3, 1.3, 39.49], [6.07, 9.29, 39.49], [6.05, 6.2, 39.6], [2.26, 4.52, 39.58], [5.97, 1.83, 39.49], [2.18, 8.87, 39.5], [0.02, 4.05, 37.94], [0.81, 6.6, 37.93], [3.82, 6.7, 37.96], [4.54, 4.06, 37.91], [5.84, 8.16, 37.48], [2.25, 2.45, 37.49], [6.06, 2.67, 37.62], [2.27, 8.02, 37.63], [4.48, 1.4, 37.25], [3.82, 9.27, 37.2], [0.76, 9.38, 37.31], [0.09, 1.4, 37.25], [4.29, 5.13, 35.79], [0.53, 5.48, 35.95], [4.15, 10.7, 35.75], [0.38, 10.68, 35.74], [6.07, 6.64, 35.74], [2.3, 3.95, 35.74], [2.27, 0.86, 35.85], [6.04, 9.86, 35.83], [2.19, 7.17, 35.75], [5.95, 3.53, 35.75], [3.8, 9.39, 34.19], [4.58, 1.26, 34.18], [0.04, 1.36, 34.21], [0.77, 9.4, 34.17], [2.06, 2.82, 33.73], [6.02, 7.79, 33.74], [2.29, 8.01, 33.87], [6.04, 2.68, 33.88], [0.71, 6.74, 33.5], [0.05, 3.93, 33.45], [4.54, 4.04, 33.56], [3.87, 6.73, 33.5], [0.59, 10.48, 31.96], [4.29, 0.17, 32.23], [0.41, 5.36, 31.99], [4.14, 5.3, 32.01], [2.35, 1.15, 32.08], [6.05, 9.0, 31.77], [6.04, 6.2, 31.98], [2.27, 4.51, 32.12], [5.85, 1.89, 31.97], [2.21, 8.87, 31.98], [-0.03, 4.11, 30.47], [0.82, 6.69, 30.5], [3.82, 6.77, 30.61], [4.49, 3.98, 30.51], [5.75, 7.72, 30.18], [2.59, 2.79, 29.84], [6.09, 2.75, 30.07], [2.26, 8.03, 30.08], [4.41, 1.49, 29.66], [3.94, 9.22, 29.73], [0.79, 9.44, 29.84], [0.01, 1.34, 29.88], [5.28, 4.64, 26.92], [0.95, 5.33, 28.36], [4.04, 10.68, 28.36], [0.34, 10.76, 28.4], [7.17, 5.68, 26.66], [2.65, 4.02, 28.13], [2.22, 0.85, 28.19], [5.95, 10.52, 27.86], [2.14, 7.33, 28.11], [6.29, 3.25, 28.1], [3.78, 9.38, 26.83], [0.45, 9.41, 26.9], [5.85, 8.42, 26.48], [2.09, 8.44, 26.35], [2.03, 6.96, 25.06], [5.44, 6.88, 24.95]], "largest_force_eV_per_A": 0.058}, "notes_on_the_results": {"known_limit": "Our DFT code often warns that a k-mesh, which is shifted off Γ, lacks the crystal's symmetry. For 107 bulk crystals with that warning, the HSE06 gaps were within 0.1 eV of VASP's. Its effect on the slabs is untested. ", "warnings": ["LaAlO₃'s bare levels, and so the dipole, are those of its partly filled plane, and may be far from a real surface's. So may the line-up, where the crystals hardly bond.", "Bi₂Sn₂O₇'s bare levels, and so the dipole, are those of its partly filled plane, and may be far from a real surface's. So may the line-up, where the crystals hardly bond.", "The joined cell has rearranged, moving an atom of O in Bi₂Sn₂O₇ by 2.2 Å, and another search could end elsewhere.", "The crystals have begun to react or mix, and the values include that. These atoms have lost at least half of their shortest bonds to their own crystal, and are bonded to the other: 1 O of Bi₂Sn₂O₇ (from Bi to La) and 1 O of Bi₂Sn₂O₇ (from Sn to Al).", "In the joined cell, through much of the slab of Bi₂Sn₂O₇, some distances between neighbours have changed by about 0.4 Å beyond any strain, so it may no longer have the structure that is named."]}, "run_times": ["structure search with the learned potential PET-MAD and D3 (250 atoms): 1,281 s on 16 vCPUs (AMD EPYC).", "r²SCAN+rVV10 potentials and edges of a bulk crystal in our DFT code, 2 runs (5 to 22 atoms): 4 to 18 s each on 16 vCPUs (AMD EPYC).", "HSE06 band edges of a bulk crystal in our DFT code (5 atoms): 5 s on 16 vCPUs (AMD EPYC).", "HSE06 band edges of a bulk crystal in our DFT code (22 atoms): 12 s on 60 vCPUs (AMD EPYC).", "r²SCAN+rVV10 relaxation of a slab in our DFT code, 4 runs (110 to 250 atoms): 107 to 2,302 s each on 16 vCPUs (AMD EPYC, Intel Xeon).", "r²SCAN+rVV10 single point of a slab in our DFT code, 3 runs (110 to 250 atoms): 116 to 413 s each on 16 vCPUs (AMD EPYC, Intel Xeon)."]}